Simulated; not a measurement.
{"material": "Pa-3 MgTe₂(100) on I4/mmm CaO₂(001)", "family": "junctions of semiconductors and insulators", "design": {"substrate": "CaO2", "film": "MgTe2", "fit": 1}, "method": "One abrupt interface between two stoichiometric slabs in vacuum, at 0 K, with the film strained to the substrate. Indices are on the axes of each space group's standard setting. Each crystal was relaxed beforehand in r²SCAN+rVV10 in VASP. The learned potential PET-MAD ranked its faces and endings, and with D3 chose the arrangement, and but for magnetic metals and some other magnets set the film's thinning and inner displacements and each slab's far face, which DFT holds as they are. r²SCAN+rVV10 in our DFT code (PAW, 480 eV, dipole correction) relaxed up to 6 Å on each side of the interface, and the same atoms of each slab alone, for up to three pairs of endings. The values are those of the pair with the highest work of separation less the cost of its two cuts, which is the potential's less what the bare slabs gain in DFT. Band edges are those of the unstrained bulk crystals in HSE06, plus any spin–orbit shift from r²SCAN in VASP, lined up by the atoms' potentials in each slab's middle, and followed to the interface along any field there.", "check_against_measurements": {"summary": "The valence offsets were compared with published measurements on 103 pairs, whatever face was measured, and the conduction offsets on 40, many of them derived from measured gaps. They were 0.91 and 0.93 eV off (root mean square). Half of the valence offsets were within 0.38 eV, but 19 missed by over 1 eV, and the worst by 3.9 eV. Sorted afterwards, those with a face that is said to be made neutral by a partly filled plane, or with a warning of a field, did no better than predicting no change, and those with a gap of over 6 eV were about 1.2 eV off. The work and the dipole are unchecked. About a fifth of the library was added after this comparison: most of its magnets, ordered alloys and semimetals, every crystal of over 24 atoms, and those with Pr, Nd or a noble gas.", "properties": {"valence offset": {"bar": "missed, with a mean error in a change of 0.92 eV, against a bar of 0.35 and 1.76 for predicting no change", "least_change_taken_as_resolved": "0.95 eV"}, "conduction offset": {"bar": "missed, with a mean error in a change of 0.70 eV, against a bar of 0.35 and 1.42 for predicting no change", "least_change_taken_as_resolved": "0.95 eV"}}}, "known_limit": "Our DFT code often warns that a k-mesh, which is shifted off Γ, lacks the crystal's symmetry. For 107 bulk crystals with that warning, the HSE06 gaps were within 0.1 eV of VASP's. Its effect on the slabs is untested.", "warnings": ["Nothing tests how far the two crystals would react in time, or whether this interface could be grown. Other faces, endings or oxygen contents can give very different values."], "caution": "Some of these results are doubtful; see the notes after them.", "substrate": {"formula": "CaO2", "space_group": "I4/mmm", "lattice_lengths_A": [3.273, 3.273, 6.634], "face": "(001)", "cells_in_the_ending": 1, "outer_planes_before_relaxing": "O, Ca at 0.8 Å, O at 1.5 Å", "on_the_relaxed_bare_face": "each element's outermost atom lies at a depth of 0.0 Å for O and 0.8 Å for Ca", "hse06_gap_eV": 5.11, "r2scan_rvv10_gap_without_spin_orbit_coupling_eV": 3.51, "spin_orbit_coupling_included": false, "bare_ionisation_energy_eV": 6.44, "bare_electron_affinity_eV": 1.33}, "film": {"formula": "MgTe2", "space_group": "Pa-3", "lattice_lengths_A": [7.043, 7.043, 7.043], "face": "(100)", "cells_in_the_ending": 1, "outer_planes_before_relaxing": "Te₂, Mg₂ at 0.8 Å, Te₂ at 1.6 Å", "on_the_relaxed_bare_face": "each element's outermost atom lies at a depth of 0.0 Å for Te and 1.0 Å for Mg", "note": "The lattice lengths are the unstrained crystal's, and the bare levels the strained film's.", "hse06_gap_eV": 1.74, "r2scan_rvv10_gap_without_spin_orbit_coupling_eV": 1.33, "spin_orbit_coupling_included": true, "bare_ionisation_energy_eV": 5.54, "bare_electron_affinity_eV": 3.8}, "fit": "1 cell of MgTe₂(100) on 5 of CaO₂(001), with [001] along [120], in 53.6 Å² and 132 atoms; the film is strained by +3.9% and +3.9% in the plane and −2.3% along its normal", "values": {"valence_offset_eV": 1.22, "conduction_offset_eV": -2.15, "work_of_separation_J_per_m2": 0.7, "shortest_distance_across_A": 1.89, "interface_dipole_eV": 0.31, "alignment": "straddling (type I), with the lower conduction edge in MgTe₂ and the higher valence edge in MgTe₂"}, "standard_errors": {}, "definitions": {"valence_offset_eV": "The film's valence edge less the substrate's.", "conduction_offset_eV": "The film's conduction edge less the substrate's.", "work_of_separation_J_per_m2": "The energy to part the interface into two relaxed slabs, with the film still strained.", "shortest_distance_across_A": "The shortest distance between an atom of the substrate and one of the film.", "interface_dipole_eV": "How far joining raises the film's levels against the substrate's, from where a common vacuum level puts them."}, "search": ["the learned potential PET-MAD, with D3's dispersion, relaxed 32 placings, and has a work of separation of 0.64 J/m² for this one", "CaO₂ ends, before relaxing and in one cell of its face, in O, Ca at 0.8 Å, O at 1.5 Å", "MgTe₂ ends, before relaxing and in one cell of its face, in Te₂, Mg₂ at 0.8 Å, Te₂ at 1.6 Å"], "other_endings": [], "bonding": "shortest distance across 1.89 Å (Te–O, the film's atom first); contacts within 1.17 times their covalent radii and 0.7 Å of both atoms' shortest: Te–O 1.9 per nm² at 1.89 Å, Mg–O 1.9 per nm² at 1.99 Å, Te–Ca 1.9 per nm² at 3.22 Å", "structure": {"cell_A": [[3.273, 6.546, 0.0], [-6.546, 3.273, 0.0], [0.0, 0.0, 56.0]], "symbols": "O Ca O O Ca O O Ca O O Ca O O Ca O O Ca O O Ca O O Ca O O Ca O O Ca O O Ca O O Ca O O Ca O O Ca O O Ca O O Ca O O Ca O O Ca O O Ca O O Ca O O Ca O O Ca O O Ca O O Ca O O Ca O O Ca O O Ca O O Ca O O Ca O O Ca O Te Te Mg Mg Te Te Te Te Mg Mg Te Te Te Te Mg Mg Te Te Te Te Mg Mg Te Te Te Te Mg Mg Te Te Te Te Mg Mg Te Te Te Te Mg Mg Te Te", "substrate_atoms": 90, "positions_from_the_learned_potential_A": [[-3.28, 3.26, 6.72], [-1.64, 4.9, 7.54], [-3.27, 3.27, 8.23], [-1.65, 4.91, 10.08], [-3.28, 3.27, 10.84], [-1.64, 4.91, 11.58], [-3.27, 3.27, 13.39], [-1.64, 4.91, 14.14], [-3.27, 3.27, 14.89], [-1.64, 4.91, 16.71], [-3.27, 3.27, 17.46], [-1.64, 4.91, 18.21], [-3.27, 3.27, 20.02], [-1.65, 4.89, 20.74], [-3.4, 3.28, 21.51], [-1.59, 5.0, 23.36], [-3.2, 3.28, 23.91], [-1.61, 4.83, 24.85], [-3.28, 6.54, 6.72], [-1.64, 8.18, 7.54], [-3.27, 6.54, 8.23], [-1.65, 8.19, 10.08], [-3.28, 6.55, 10.84], [-1.64, 8.18, 11.58], [-3.27, 6.55, 13.39], [-1.64, 8.18, 14.14], [-3.27, 6.55, 14.89], [-1.64, 8.18, 16.71], [-3.27, 6.55, 17.46], [-1.64, 8.18, 18.21], [-3.27, 6.55, 20.02], [-1.64, 8.18, 20.56], [-3.26, 6.58, 21.52], [-1.7, 8.21, 24.27], [-3.31, 6.47, 24.03], [-0.8, 8.28, 25.47], [-3.28, 9.81, 6.72], [-4.91, 4.9, 7.54], [-3.27, 9.81, 8.23], [-4.92, 4.91, 10.08], [3.26, 6.55, 10.84], [-4.91, 4.91, 11.58], [0.0, 0.0, 13.39], [-4.91, 4.91, 14.14], [0.0, 0.0, 14.89], [-4.91, 4.91, 16.71], [0.0, 0.0, 17.46], [-4.91, 4.91, 18.21], [0.0, 0.0, 20.02], [-4.94, 4.92, 20.74], [-3.26, 9.7, 21.52], [-4.95, 4.85, 23.29], [-0.12, 0.12, 23.95], [-4.78, 4.88, 24.78], [-0.0, 3.26, 6.72], [1.63, 4.9, 7.54], [-0.0, 3.27, 8.23], [1.62, 4.91, 10.08], [-0.01, 3.27, 10.84], [1.64, 4.91, 11.58], [0.0, 3.27, 13.39], [1.64, 4.91, 14.14], [0.0, 3.27, 14.89], [1.64, 4.91, 16.71], [0.0, 3.27, 17.46], [1.64, 4.91, 18.21], [0.0, 3.27, 20.02], [1.62, 4.91, 20.71], [0.03, 3.31, 21.52], [1.66, 4.83, 23.45], [-0.06, 3.19, 24.01], [1.64, 5.01, 24.94], [-0.0, 6.54, 6.72], [-1.64, 1.63, 7.54], [-0.0, 6.54, 8.23], [-1.65, 1.64, 10.08], [-0.01, 6.55, 10.84], [-1.64, 1.64, 11.58], [0.0, 6.55, 13.39], [-1.64, 1.64, 14.14], [0.0, 6.55, 14.89], [-1.64, 1.64, 16.71], [0.0, 6.55, 17.46], [-1.64, 1.64, 18.21], [0.0, 6.55, 20.02], [-1.67, 1.63, 21.02], [-0.12, 6.53, 21.52], [-1.73, 1.65, 23.28], [0.07, 6.56, 24.06], [-0.89, 1.53, 25.64], [-2.71, 4.16, 49.28], [0.6, 6.6, 49.28], [0.05, 3.84, 48.27], [-1.31, 8.6, 48.27], [-3.47, 6.46, 47.88], [-0.37, 0.82, 47.88], [-3.57, 2.59, 45.73], [-0.15, 4.97, 45.73], [1.91, 7.11, 45.08], [-3.09, 5.52, 45.07], [-2.52, 8.36, 44.27], [0.57, 2.72, 44.27], [-2.7, 4.36, 42.36], [0.75, 6.73, 42.37], [0.21, 3.82, 41.6], [-1.42, 8.73, 41.59], [-3.43, 6.56, 40.83], [-0.33, 0.91, 40.83], [-3.6, 2.55, 38.92], [-0.15, 4.92, 38.92], [1.85, 7.09, 38.15], [-3.06, 5.46, 38.15], [-2.52, 8.36, 37.38], [0.57, 2.72, 37.38], [-2.7, 4.36, 35.48], [0.75, 6.73, 35.48], [0.21, 3.82, 34.71], [-1.42, 8.73, 34.71], [-3.43, 6.56, 33.94], [-0.33, 0.91, 33.94], [-3.6, 2.55, 32.04], [-0.15, 4.92, 32.04], [1.82, 7.04, 31.3], [-3.02, 5.44, 31.23], [-2.42, 8.35, 30.33], [0.59, 2.64, 30.66], [-2.71, 4.35, 28.46], [0.75, 6.82, 28.56], [0.24, 3.97, 28.21], [-1.37, 8.57, 27.36], [-3.6, 6.69, 27.24], [-0.13, 1.11, 27.34]], "relaxed_positions_A": [[-3.28, 3.26, 6.72], [-1.64, 4.9, 7.54], [-3.27, 3.27, 8.23], [-1.65, 4.91, 10.08], [-3.28, 3.27, 10.84], [-1.64, 4.91, 11.58], [-3.27, 3.27, 13.39], [-1.64, 4.91, 14.14], [-3.27, 3.27, 14.89], [-1.64, 4.91, 16.71], [-3.27, 3.27, 17.46], [-1.64, 4.91, 18.21], [-3.27, 3.27, 20.02], [-1.65, 4.89, 20.77], [-3.39, 3.28, 21.5], [-1.6, 4.99, 23.33], [-3.22, 3.28, 23.91], [-1.62, 4.84, 24.82], [-3.28, 6.54, 6.72], [-1.64, 8.18, 7.54], [-3.27, 6.54, 8.23], [-1.65, 8.19, 10.08], [-3.28, 6.55, 10.84], [-1.64, 8.18, 11.58], [-3.27, 6.55, 13.39], [-1.64, 8.18, 14.14], [-3.27, 6.55, 14.89], [-1.64, 8.18, 16.71], [-3.27, 6.55, 17.46], [-1.64, 8.18, 18.21], [-3.27, 6.55, 20.02], [-1.64, 8.18, 20.54], [-3.25, 6.6, 21.52], [-1.7, 8.22, 24.26], [-3.31, 6.47, 24.01], [-0.8, 8.28, 25.46], [-3.28, 9.81, 6.72], [-4.91, 4.9, 7.54], [-3.27, 9.81, 8.23], [-4.92, 4.91, 10.08], [3.26, 6.55, 10.84], [-4.91, 4.91, 11.58], [0.0, 0.0, 13.39], [-4.91, 4.91, 14.14], [0.0, 0.0, 14.89], [-4.91, 4.91, 16.71], [0.0, 0.0, 17.46], [-4.91, 4.91, 18.21], [0.0, 0.0, 20.02], [-4.94, 4.92, 20.77], [-3.25, 9.71, 21.51], [-4.97, 4.85, 23.26], [-0.13, 0.11, 23.94], [-4.77, 4.89, 24.75], [-0.0, 3.26, 6.72], [1.63, 4.9, 7.54], [-0.0, 3.27, 8.23], [1.62, 4.91, 10.08], [-0.01, 3.27, 10.84], [1.64, 4.91, 11.58], [0.0, 3.27, 13.39], [1.64, 4.91, 14.14], [0.0, 3.27, 14.89], [1.64, 4.91, 16.71], [0.0, 3.27, 17.46], [1.64, 4.91, 18.21], [0.0, 3.27, 20.02], [1.62, 4.92, 20.74], [0.02, 3.32, 21.51], [1.66, 4.84, 23.4], [-0.06, 3.2, 24.0], [1.61, 4.99, 24.9], [-0.0, 6.54, 6.72], [-1.64, 1.63, 7.54], [-0.0, 6.54, 8.23], [-1.65, 1.64, 10.08], [-0.01, 6.55, 10.84], [-1.64, 1.64, 11.58], [0.0, 6.55, 13.39], [-1.64, 1.64, 14.14], [0.0, 6.55, 14.89], [-1.64, 1.64, 16.71], [0.0, 6.55, 17.46], [-1.64, 1.64, 18.21], [0.0, 6.55, 20.02], [-1.67, 1.63, 21.04], [-0.12, 6.55, 21.51], [-1.73, 1.65, 23.28], [0.05, 6.56, 24.04], [-0.88, 1.54, 25.64], [-2.7, 4.14, 49.31], [0.61, 6.58, 49.3], [0.06, 3.82, 48.29], [-1.3, 8.59, 48.29], [-3.46, 6.44, 47.9], [-0.36, 0.81, 47.91], [-3.56, 2.57, 45.75], [-0.14, 4.95, 45.75], [1.92, 7.09, 45.1], [-3.08, 5.5, 45.09], [-2.51, 8.35, 44.29], [0.58, 2.71, 44.29], [-2.69, 4.35, 42.39], [0.76, 6.71, 42.39], [0.22, 3.81, 41.62], [-1.41, 8.72, 41.62], [-3.41, 6.54, 40.85], [-0.32, 0.9, 40.85], [-3.59, 2.54, 38.94], [-0.14, 4.9, 38.94], [1.86, 7.08, 38.18], [-3.05, 5.44, 38.17], [-2.51, 8.35, 37.4], [0.58, 2.71, 37.41], [-2.69, 4.35, 35.5], [0.76, 6.71, 35.5], [0.22, 3.81, 34.73], [-1.41, 8.72, 34.73], [-3.41, 6.54, 33.96], [-0.32, 0.9, 33.97], [-3.59, 2.54, 32.06], [-0.14, 4.9, 32.06], [1.83, 7.03, 31.31], [-3.0, 5.43, 31.24], [-2.42, 8.37, 30.34], [0.61, 2.63, 30.68], [-2.69, 4.34, 28.46], [0.77, 6.79, 28.53], [0.3, 3.94, 28.22], [-1.33, 8.55, 27.36], [-3.56, 6.67, 27.22], [-0.12, 1.09, 27.31]], "largest_force_eV_per_A": 0.024}, "notes_on_the_results": {"warnings": ["The crystals have begun to react or mix, and the values include that. These atoms have lost at least half of their shortest bonds to their own crystal, and are bonded to the other: 1 O of CaO₂ (from O to Te)."]}, "run_times": ["structure search with the learned potential PET-MAD and D3 (132 atoms): 249 s on 16 vCPUs (AMD EPYC).", "r²SCAN+rVV10 potentials and edges of a bulk crystal in our DFT code, 2 runs (3 to 12 atoms): 4 to 6 s each on 16 vCPUs (AMD EPYC).", "HSE06 band edges of a bulk crystal in our DFT code, 2 runs (3 to 12 atoms): 6 to 18 s each on 16 vCPUs (AMD EPYC).", "r²SCAN+rVV10 relaxation of a slab in our DFT code, 3 runs (42 to 132 atoms): 32 to 324 s each on 16 vCPUs (Intel Xeon).", "r²SCAN+rVV10 single point of a slab in our DFT code, 3 runs (42 to 132 atoms): 65 to 238 s each on 16 vCPUs (Intel Xeon)."]}